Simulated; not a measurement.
{"series": "On bare hexagonal La₂O₃(0001), one La atom takes 3 Cl and then one NH₃ after another", "what_changes": "their number", "about": "These values are gathered from the members' own records, and the series may have further members that aren't given here. A pair of members is compared in the methods that have both. The methods disagree on it if two put it in opposite orders, each by more than any stated margin, and it's otherwise too close to tell if one is within that margin. Signs are counted likewise. A percentage is null where the mean size is within the margin. Agreement between methods doesn't show that they're right.", "quantities": [{"quantity": "the energy to take up the last ligand, in eV", "methods_and_checks": ["A model of a step in thermal atomic layer etching. Materials and reagents are varied systematically, so this pair needn't be a known or workable etch. Each value is the energy of its equation's right side less the left, so a large positive one is a very unfavourable step. What isn't in square brackets is a gas. Each gas is the one written molecule, though some would condense or form dimers, as those of Al and Ga do strongly. Plane-wave PAW DFT, with no zero-point terms. Learned potentials proposed the structures, r²SCAN+rVV10 converged them, and any other method is a single point on those. RPBE has no dispersion term, so can put a state that dispersion binds, as it does a large adsorbed molecule, far too high. This sort of step hasn't been checked against measurements on surfaces. With two or more ligands on the atom, one search alone can miss a far lower form. "], "members": [{"member": "1", "note": "[La with 3 Cl, 3 H] + NH₃ → [La with 3 Cl and 1 NH₃, 3 H]. With 3 Cl, 1 of the surface's own O has changed site. That state's energy includes this, on which the methods can differ much. By a learned potential, the surface with 3 Cl and 1 NH₃ on its La atom and 3 H on its O atoms is metastable by about 0.6 eV. Its own record lists a doubt.", "r²SCAN+rVV10": -0.57, "HSE06-D3(BJ)": -0.44, "rev-vdW-DF2": -0.51, "RPBE": -0.2, "ωB97M-V": -0.47}, {"member": "2", "note": "[La with 3 Cl and 1 NH₃, 3 H] + NH₃ → [La with 3 Cl and 2 NH₃, 3 H]. With 3 Cl and 2 NH₃, a ligand is mainly bonded to a neighbouring La atom. By a learned potential, the surface with 3 Cl and 2 NH₃ on its La atom and 3 H on its O atoms is metastable by about 0.8 eV.", "r²SCAN+rVV10": -0.54, "HSE06-D3(BJ)": -0.43, "rev-vdW-DF2": -0.38, "ωB97M-V": -0.54}]}, {"quantity": "the energy for the atom to leave with its ligands, in eV", "methods_and_checks": ["A model of a step in thermal atomic layer etching. Materials and reagents are varied systematically, so this pair needn't be a known or workable etch. Each value is the energy of its equation's right side less the left, so a large positive one is a very unfavourable step. What isn't in square brackets is a gas. Each gas is the one written molecule, though some would condense or form dimers, as those of Al and Ga do strongly. Plane-wave PAW DFT, with no zero-point terms. Learned potentials proposed the structures, r²SCAN+rVV10 converged them, and any other method is a single point on those. RPBE has no dispersion term, so can put a state that dispersion binds, as it does a large adsorbed molecule, far too high. This sort of step hasn't been checked against measurements on surfaces. With two or more ligands on the atom, one search alone can miss a far lower form. "], "members": [{"member": "1", "note": "[La with 3 Cl and 1 NH₃, 3 H] → [vacancy, 3 H] + LaCl₃(NH₃). By a learned potential, the surface with 3 Cl and 1 NH₃ on its La atom and 3 H on its O atoms is metastable by about 0.6 eV. Its own record lists a doubt.", "r²SCAN+rVV10": 4.77, "HSE06-D3(BJ)": 5.13, "rev-vdW-DF2": 4.13, "RPBE": 1.78, "ωB97M-V": 4.84}, {"member": "2", "note": "[La with 3 Cl and 2 NH₃, 3 H] → [vacancy, 3 H] + LaCl₃(NH₃)₂. With 3 Cl and 2 NH₃, a ligand is mainly bonded to a neighbouring La atom. By a learned potential, the surface with 3 Cl and 2 NH₃ on its La atom and 3 H on its O atoms is metastable by about 0.8 eV.", "r²SCAN+rVV10": 4.28, "HSE06-D3(BJ)": 4.53, "rev-vdW-DF2": 3.54, "ωB97M-V": 4.31}]}, {"quantity": "the energy of the whole removal from this site, in eV", "methods_and_checks": ["A model of a step in thermal atomic layer etching. Materials and reagents are varied systematically, so this pair needn't be a known or workable etch. Each value is the energy of its equation's right side less the left, so a large positive one is a very unfavourable step. What isn't in square brackets is a gas. Each gas is the one written molecule, though some would condense or form dimers, as those of Al and Ga do strongly. Plane-wave PAW DFT, with no zero-point terms. Learned potentials proposed the structures, r²SCAN+rVV10 converged them, and any other method is a single point on those. RPBE has no dispersion term, so can put a state that dispersion binds, as it does a large adsorbed molecule, far too high. This sort of step hasn't been checked against measurements on surfaces. With two or more ligands on the atom, one search alone can miss a far lower form. "], "members": [{"member": "1", "note": "[surface] + 3 HCl + NH₃ → [vacancy, 3 H] + LaCl₃(NH₃). Its own record lists a doubt.", "r²SCAN+rVV10": -2.28, "HSE06-D3(BJ)": -2.24, "rev-vdW-DF2": -2.06, "RPBE": -2.67, "ωB97M-V": -2.2}, {"member": "2", "note": "[surface] + 3 HCl + 2 NH₃ → [vacancy, 3 H] + LaCl₃(NH₃)₂.", "r²SCAN+rVV10": -3.31, "HSE06-D3(BJ)": -3.27, "rev-vdW-DF2": -3.03, "RPBE": -3.44, "ωB97M-V": -3.27}], "agreement": {"margin": 0.03, "all methods but RPBE": {"on_each_member's_sign": {"agree": 2, "disagree": 0}, "on_each_pair's_order": {"agree": 1, "disagree": 0}}, "all methods": {"on_each_member's_sign": {"agree": 2, "disagree": 0}, "on_each_pair's_order": {"agree": 1, "disagree": 0}}, "HSE06-D3(BJ) against r²SCAN+rVV10": {"on_each_member's_sign": {"agree": 2, "disagree": 0}, "on_each_pair's_order": {"agree": 1, "disagree": 0}, "mean_difference": 0.04, "mean_absolute_difference_as_percent_of_the_mean_size": 1.4, "mean_absolute_difference_in_changes_between_members_as_percent_of_their_mean_size": 0.0}, "rev-vdW-DF2 against r²SCAN+rVV10": {"on_each_member's_sign": {"agree": 2, "disagree": 0}, "on_each_pair's_order": {"agree": 1, "disagree": 0}, "mean_difference": 0.25, "mean_absolute_difference_as_percent_of_the_mean_size": 8.9, "mean_absolute_difference_in_changes_between_members_as_percent_of_their_mean_size": 5.8}, "ωB97M-V against r²SCAN+rVV10": {"on_each_member's_sign": {"agree": 2, "disagree": 0}, "on_each_pair's_order": {"agree": 1, "disagree": 0}, "mean_difference": 0.06, "mean_absolute_difference_as_percent_of_the_mean_size": 2.1, "mean_absolute_difference_in_changes_between_members_as_percent_of_their_mean_size": 3.9}, "RPBE against r²SCAN+rVV10": {"on_each_member's_sign": {"agree": 2, "disagree": 0}, "on_each_pair's_order": {"agree": 1, "disagree": 0}, "mean_difference": -0.26, "mean_absolute_difference_as_percent_of_the_mean_size": 9.3, "mean_absolute_difference_in_changes_between_members_as_percent_of_their_mean_size": 25.2}}}, {"quantity": "the energy of the whole removal from the bulk crystal, in eV", "methods_and_checks": ["A model of a step in thermal atomic layer etching. Materials and reagents are varied systematically, so this pair needn't be a known or workable etch. Each value is the energy of its equation's right side less the left, so a large positive one is a very unfavourable step. What isn't in square brackets is a gas. Each gas is the one written molecule, though some would condense or form dimers, as those of Al and Ga do strongly. Plane-wave PAW DFT, with no zero-point terms. Learned potentials proposed the structures, r²SCAN+rVV10 converged them, and any other method is a single point on those. RPBE has no dispersion term, so can put a state that dispersion binds, as it does a large adsorbed molecule, far too high. This sort of step hasn't been checked against measurements on surfaces. With two or more ligands on the atom, one search alone can miss a far lower form. "], "members": [{"member": "1", "note": "[La's share of the crystal] + 3 HCl + NH₃ → LaCl₃(NH₃) + 1.5 H₂O. Its own record lists a doubt.", "r²SCAN+rVV10": -0.75, "HSE06-D3(BJ)": -0.66, "rev-vdW-DF2": -0.68, "RPBE": -1.57, "ωB97M-V": -0.63}, {"member": "2", "note": "[La's share of the crystal] + 3 HCl + 2 NH₃ → LaCl₃(NH₃)₂ + 1.5 H₂O.", "r²SCAN+rVV10": -1.78, "HSE06-D3(BJ)": -1.7, "rev-vdW-DF2": -1.64, "RPBE": -2.34, "ωB97M-V": -1.7}], "agreement": {"margin": 0.03, "all methods but RPBE": {"on_each_member's_sign": {"agree": 2, "disagree": 0}, "on_each_pair's_order": {"agree": 1, "disagree": 0}}, "all methods": {"on_each_member's_sign": {"agree": 2, "disagree": 0}, "on_each_pair's_order": {"agree": 1, "disagree": 0}}, "HSE06-D3(BJ) against r²SCAN+rVV10": {"on_each_member's_sign": {"agree": 2, "disagree": 0}, "on_each_pair's_order": {"agree": 1, "disagree": 0}, "mean_difference": 0.085, "mean_absolute_difference_as_percent_of_the_mean_size": 6.7, "mean_absolute_difference_in_changes_between_members_as_percent_of_their_mean_size": 1.0}, "rev-vdW-DF2 against r²SCAN+rVV10": {"on_each_member's_sign": {"agree": 2, "disagree": 0}, "on_each_pair's_order": {"agree": 1, "disagree": 0}, "mean_difference": 0.105, "mean_absolute_difference_as_percent_of_the_mean_size": 8.3, "mean_absolute_difference_in_changes_between_members_as_percent_of_their_mean_size": 6.8}, "ωB97M-V against r²SCAN+rVV10": {"on_each_member's_sign": {"agree": 2, "disagree": 0}, "on_each_pair's_order": {"agree": 1, "disagree": 0}, "mean_difference": 0.1, "mean_absolute_difference_as_percent_of_the_mean_size": 7.9, "mean_absolute_difference_in_changes_between_members_as_percent_of_their_mean_size": 3.9}, "RPBE against r²SCAN+rVV10": {"on_each_member's_sign": {"agree": 2, "disagree": 0}, "on_each_pair's_order": {"agree": 1, "disagree": 0}, "mean_difference": -0.69, "mean_absolute_difference_as_percent_of_the_mean_size": 54.5, "mean_absolute_difference_in_changes_between_members_as_percent_of_their_mean_size": 25.2}}}]}